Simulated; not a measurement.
{"formula": "CaCu6Al5", "space_group": "Fddd", "property": "orbital make-up of the electronic states", "method": {"name": "r²SCAN, with Löwdin's projections of the states", "program": "our DFT code", "known_error": "In our tests on 61 crystals, our DFT code and VASP agreed within 0.05 eV on a centre and 1 point on a share nine times in ten, but another choice of orbitals often changes a share by 10 to 60% of itself, and typically moves a centre by 0.1 eV, or by 0.3 for an early metal's d and 0.7 for a metal's p."}, "notes": ["Our DFT code projects the states on free atoms' orbitals, made orthogonal by Löwdin's method, and our own script averages over energy, so counts and shares are approximate.", "A shell's centre is the mean energy of the middle 80% of its filled states, over all its element's atoms, and its marks are the means around their 10% and 90% points. Its count includes its share of the bonds, so a formally empty shell has one too.", "Energies are from the Fermi level, and states are counted down to −12 eV, or −17 for Al 3p. A shell may have gaps between its marks, so its centre is a mean and needn't be a level. Weight in a distant band can pull a mark far out, and the centre too.", "Densities of states are of both spins, and are converged to about 5%, except beside narrow peaks and in dips. Those at the Fermi level are averaged over about 0.1 eV, so beside a steep edge they take in its tail.", "The rest of the states lies in shells that aren't named, such as most elements' outer s, or in no orbital, as between the atoms. Most metals' empty p shells aren't projected on, so their neighbours' counts and shares take in part of that weight.", "The empty d shell of Ca is projected on for the shares, and not for the counts.", "The d shell of Ca is wide enough to take in part of the neighbours' states, so its weight at the Fermi level can be too high."], "structure": {"origin_choice": 2, "cell": {"a": 6.534, "b": 14.135, "c": 14.985}, "sites": [["Ca", "8a", 0.125, 0.125, 0.125], ["Cu", "16d", 0.5, 0.5, 0.5], ["Cu", "32h", 0.0632, 0.0383, 0.3387], ["Al", "8b", 0.125, 0.125, 0.625], ["Al", "32h", 0.0754, 0.33, 0.0387]], "relaxed_in": "r²SCAN", "starting_structure": "a guess, made by putting other elements into another crystal's structure, and relaxing or resizing it with learned potentials"}, "values": {"filled_shells": {"Cu 3d": {"electrons_per_atom": 9.7, "centre_eV": -3.62, "lower_mark_eV": -4.8, "upper_mark_eV": -2.5}, "Al 3p": {"electrons_per_atom": 2.7, "centre_eV": -3.52, "lower_mark_eV": -7.5, "upper_mark_eV": -0.6}}, "states_at_the_fermi_level_per_eV_per_atom": 0.22, "mean_states_per_eV_per_atom_in_ranges_from_the_fermi_level": {"−1.5 to 0 eV": 0.38, "−0.3 to 0 eV": 0.27, "0 to 0.3 eV": 0.2, "0 to 1.5 eV": 0.21}, "shares_at_the_fermi_level_percent": {"Al 3p": 49, "Cu 3d": 16, "Ca 3d": 12, "the rest": 23}, "states_at_the_fermi_level_per_eV_per_atom_of_its_element": {"Ca 3d": 0.31, "Cu 3d": 0.069, "Al 3p": 0.26}}, "ground_state": {"method": "r²SCAN", "program": "our DFT code", "energy_above_hull_meV_per_atom": 0, "magnetic_order": "none"}, "notes_on_the_results": {"notes": ["Within 1.5 eV of the Fermi level the density of states, per eV and atom and averaged over about 0.1 eV, is highest (0.47) at the lower end of that range. Within 1.5 eV of the Fermi level it is lowest (0.17) at +0.35 eV."]}, "run_times": {"this_property": ["Our DFT code, r²SCAN single point with density of states, 2 runs (24 atoms, 7×7×7 k-mesh, 12×12×12 k-mesh for the density of states): 98 s to 1.8 min each on 16 vCPUs (AMD EPYC).", "Of these, the runs added for the analysis of the shells (methods run: r²SCAN) used 26 vCPU-minutes.", "Of these, the runs added for the analysis of the Fermi level (methods run: r²SCAN) used 29 vCPU-minutes.", "A calculation may also rest on runs that weren't added for it."]}}